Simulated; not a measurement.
{"material": "I4/mmm Ba₂SnO₄(001) on F-43m InAs(110)", "family": "junctions of semiconductors and insulators", "design": {"substrate": "InAs", "film": "Ba2SnO4", "fit": 1}, "method": "One abrupt interface between two stoichiometric slabs in vacuum, at 0 K, with the film strained to the substrate. Indices are on the axes of each space group's standard setting. Each crystal was relaxed beforehand in r²SCAN+rVV10 in VASP. The learned potential PET-MAD ranked its faces and endings, and with D3 chose the arrangement, and but for magnetic metals and some other magnets set the film's thinning and inner displacements and each slab's far face, which DFT holds as they are. r²SCAN+rVV10 in our DFT code (PAW, 480 eV, dipole correction) relaxed up to 6 Å on each side of the interface, and the same atoms of each slab alone, for up to three pairs of endings. The values are those of the pair with the highest work of separation less the cost of its two cuts, which is the potential's less what the bare slabs gain in DFT. Band edges are those of the unstrained bulk crystals in HSE06, plus any spin–orbit shift from r²SCAN in VASP, lined up by the atoms' potentials in each slab's middle, and followed to the interface along any field there.", "check_against_measurements": {"summary": "The valence offsets were compared with published measurements on 103 pairs, whatever face was measured, and the conduction offsets on 40, many of them derived from measured gaps. They were 0.91 and 0.93 eV off (root mean square). Half of the valence offsets were within 0.38 eV, but 19 missed by over 1 eV, and the worst by 3.9 eV. Sorted afterwards, those with a face that is said to be made neutral by a partly filled plane, or with a warning of a field, did no better than predicting no change, and those with a gap of over 6 eV were about 1.2 eV off. The work and the dipole are unchecked. About a fifth of the library was added after this comparison: most of its magnets, ordered alloys and semimetals, every crystal of over 24 atoms, and those with Pr, Nd or a noble gas.", "properties": {"valence offset": {"bar": "missed, with a mean error in a change of 0.92 eV, against a bar of 0.35 and 1.76 for predicting no change", "least_change_taken_as_resolved": "0.95 eV"}, "conduction offset": {"bar": "missed, with a mean error in a change of 0.70 eV, against a bar of 0.35 and 1.42 for predicting no change", "least_change_taken_as_resolved": "0.95 eV"}}}, "known_limit": "Our DFT code often warns that a k-mesh, which is shifted off Γ, lacks the crystal's symmetry. For 107 bulk crystals with that warning, the HSE06 gaps were within 0.1 eV of VASP's. Its effect on the slabs is untested.", "warnings": ["Nothing tests how far the two crystals would react in time, or whether this interface could be grown. Other faces, endings or oxygen contents can give very different values."], "caution": "Some of these results are doubtful; see the notes after them.", "substrate": {"formula": "InAs", "space_group": "F-43m", "lattice_lengths_A": [6.088, 6.088, 6.088], "face": "(110)", "cells_in_the_ending": 1, "outer_planes_before_relaxing": "InAs, InAs at 2.2 Å", "on_the_relaxed_bare_face": "each element's outermost atom lies at a depth of 0.0 Å for As and 0.7 Å for In", "hse06_gap_eV": 0.29, "r2scan_rvv10_gap_without_spin_orbit_coupling_eV": 0.12, "spin_orbit_coupling_included": true, "bare_ionisation_energy_eV": 5.13, "bare_electron_affinity_eV": 4.84}, "film": {"formula": "Ba2SnO4", "space_group": "I4/mmm", "lattice_lengths_A": [4.144, 4.144, 13.277], "face": "(001)", "cells_in_the_ending": 1, "outer_planes_before_relaxing": "BaO, SnO₂ at 2.1 Å", "on_the_relaxed_bare_face": "each element's outermost atom lies at a depth of 0.0 Å for O, 0.1 Å for Ba and 2.0 Å for Sn", "note": "The lattice lengths are the unstrained crystal's, and the bare levels the strained film's.", "hse06_gap_eV": 4.42, "r2scan_rvv10_gap_without_spin_orbit_coupling_eV": 3.47, "spin_orbit_coupling_included": true, "bare_ionisation_energy_eV": 4.91, "bare_electron_affinity_eV": 0.48}, "fit": "3 cells of Ba₂SnO₄(001) on 2 of InAs(110), with [010] along [1-10], in 52.4 Å² and 107 atoms; the film is strained by +3.9% and −2.1% in the plane and −0.4% along its normal", "values": {"valence_offset_eV": -2.17, "conduction_offset_eV": 1.96, "work_of_separation_J_per_m2": 0.51, "shortest_distance_across_A": 2.17, "interface_dipole_eV": -2.4, "alignment": "straddling (type I), with the lower conduction edge in InAs and the higher valence edge in InAs"}, "standard_errors": {}, "definitions": {"valence_offset_eV": "The film's valence edge less the substrate's.", "conduction_offset_eV": "The film's conduction edge less the substrate's.", "work_of_separation_J_per_m2": "The energy to part the interface into two relaxed slabs, with the film still strained.", "shortest_distance_across_A": "The shortest distance between an atom of the substrate and one of the film.", "interface_dipole_eV": "How far joining raises the film's levels against the substrate's, from where a common vacuum level puts them."}, "search": ["the learned potential PET-MAD, with D3's dispersion, relaxed 32 placings, and has a work of separation of 0.53 J/m² for this one", "InAs ends, before relaxing and in one cell of its face, in InAs, InAs at 2.2 Å", "Ba₂SnO₄ ends, before relaxing and in one cell of its face, in BaO, SnO₂ at 2.1 Å"], "other_endings": [], "bonding": "shortest distance across 2.17 Å (O–In, the film's atom first); contacts within 1.17 times their covalent radii and 0.7 Å of both atoms' shortest: O–In 1.9 per nm² at 2.17 Å, Ba–As 5.7 per nm² at 3.09–3.59 Å", "structure": {"cell_A": [[4.305, 0.0, 0.0], [0.0, 12.175, 0.0], [0.0, 0.0, 56.0]], "symbols": "In As In As In As In As In As In As In As In As In As In As In As In As In As In As In As In As In As In As In As In As In As In As O Ba Sn O O Ba O O Ba Sn O O Ba O O Ba Sn O O Ba O O Ba Sn O O Ba O O Ba Sn O O Ba O O Ba Sn O O Ba O O Ba Sn O O Ba O O Ba Sn O O Ba O O Ba Sn O O Ba O", "substrate_atoms": 44, "positions_from_the_learned_potential_A": [[0.0, 0.43, 7.79], [2.16, 1.72, 7.06], [2.16, 3.03, 9.37], [0.01, 4.55, 9.49], [0.0, 0.02, 11.64], [2.16, 1.55, 11.58], [2.15, 3.04, 13.76], [0.0, 4.57, 13.76], [4.3, 6.09, 15.91], [2.15, 1.52, 15.91], [2.15, 3.04, 18.07], [4.3, 4.57, 18.07], [0.0, 0.0, 20.22], [2.15, 1.52, 20.22], [2.15, 3.04, 22.37], [0.0, 4.57, 22.37], [4.3, 12.08, 24.63], [2.15, 1.41, 24.42], [2.14, 2.93, 26.51], [4.29, 4.46, 26.47], [4.3, 0.32, 29.18], [2.14, 1.73, 28.76], [0.0, 6.52, 7.79], [2.16, 7.81, 7.06], [2.16, 9.12, 9.37], [0.01, 10.64, 9.49], [0.0, 6.11, 11.64], [2.16, 7.64, 11.58], [2.15, 9.13, 13.76], [0.0, 10.65, 13.76], [4.3, 12.18, 15.91], [2.15, 7.61, 15.91], [2.15, 9.13, 18.07], [4.3, 10.65, 18.07], [0.0, 6.09, 20.22], [2.15, 7.61, 20.22], [2.15, 9.13, 22.37], [0.0, 10.65, 22.37], [4.3, 6.16, 24.45], [2.15, 7.68, 24.56], [2.14, 9.25, 26.72], [4.29, 10.75, 26.96], [4.29, 6.38, 28.16], [2.13, 7.66, 28.86], [4.29, 8.19, 48.94], [2.15, 6.16, 48.84], [4.3, 8.2, 46.91], [2.14, 8.19, 46.92], [4.29, 6.17, 46.9], [2.14, 6.16, 44.98], [4.3, 8.2, 44.85], [2.15, 6.16, 42.37], [4.3, 8.19, 42.25], [2.15, 6.16, 40.31], [4.3, 6.16, 40.31], [2.15, 8.19, 40.31], [4.3, 4.13, 38.38], [2.15, 6.16, 38.25], [4.3, 8.38, 35.81], [2.15, 6.18, 35.69], [4.3, 8.2, 33.77], [2.15, 8.21, 33.78], [4.3, 6.17, 34.04], [2.14, 6.19, 31.85], [4.3, 4.3, 31.79], [4.29, 4.14, 48.94], [2.15, 2.11, 48.84], [4.3, 4.14, 46.91], [2.14, 4.13, 46.92], [4.29, 2.11, 46.9], [2.14, 2.1, 44.98], [4.3, 4.14, 44.85], [2.15, 2.1, 42.37], [4.3, 4.13, 42.25], [2.15, 2.1, 40.31], [4.3, 2.1, 40.31], [2.15, 4.13, 40.31], [4.3, 0.08, 38.38], [2.15, 2.1, 38.25], [4.3, 3.93, 35.81], [2.14, 2.05, 35.62], [4.3, 4.15, 33.79], [2.15, 4.14, 33.83], [4.3, 2.07, 33.51], [2.15, 2.33, 31.81], [4.3, 12.09, 31.29], [4.29, 0.08, 48.94], [2.15, 10.22, 48.84], [4.3, 0.08, 46.91], [2.14, 0.08, 46.92], [4.29, 10.23, 46.9], [2.14, 10.22, 44.98], [4.3, 0.08, 44.85], [2.15, 10.22, 42.37], [4.3, 0.08, 42.25], [2.15, 10.22, 40.31], [4.3, 10.22, 40.31], [2.15, 0.08, 40.31], [4.3, 8.19, 38.38], [2.15, 10.22, 38.25], [4.3, 0.08, 35.64], [2.14, 10.27, 35.6], [4.3, 0.06, 33.55], [2.15, 0.07, 33.48], [4.3, 10.24, 33.53], [2.15, 10.03, 31.65], [4.3, 8.04, 31.78]], "relaxed_positions_A": [[0.0, 0.43, 7.79], [2.16, 1.72, 7.06], [2.16, 3.03, 9.37], [0.01, 4.55, 9.49], [0.0, 0.02, 11.64], [2.16, 1.55, 11.58], [2.15, 3.04, 13.76], [0.0, 4.57, 13.76], [4.3, 6.09, 15.91], [2.15, 1.52, 15.91], [2.15, 3.04, 18.07], [4.3, 4.57, 18.07], [0.0, 0.0, 20.22], [2.15, 1.52, 20.22], [2.15, 3.04, 22.37], [0.0, 4.57, 22.37], [4.3, 12.08, 24.64], [2.15, 1.42, 24.43], [2.15, 2.96, 26.52], [4.3, 4.49, 26.52], [4.3, 0.36, 29.2], [2.15, 1.77, 28.79], [0.0, 6.52, 7.79], [2.16, 7.81, 7.06], [2.16, 9.12, 9.37], [0.01, 10.64, 9.49], [0.0, 6.11, 11.64], [2.16, 7.64, 11.58], [2.15, 9.13, 13.76], [0.0, 10.65, 13.76], [4.3, 12.18, 15.91], [2.15, 7.61, 15.91], [2.15, 9.13, 18.07], [4.3, 10.65, 18.07], [0.0, 6.09, 20.22], [2.15, 7.61, 20.22], [2.15, 9.13, 22.37], [0.0, 10.65, 22.37], [4.3, 6.15, 24.46], [2.15, 7.68, 24.55], [2.15, 9.25, 26.71], [4.3, 10.76, 26.97], [4.3, 6.43, 28.21], [2.15, 7.71, 28.89], [4.29, 8.19, 48.95], [2.15, 6.16, 48.84], [4.3, 8.19, 46.91], [2.14, 8.19, 46.92], [4.29, 6.16, 46.9], [2.14, 6.16, 44.98], [4.3, 8.19, 44.85], [2.15, 6.16, 42.38], [4.3, 8.19, 42.25], [2.15, 6.16, 40.31], [4.3, 6.16, 40.31], [2.15, 8.19, 40.31], [4.3, 4.13, 38.38], [2.15, 6.16, 38.25], [4.3, 8.35, 35.8], [2.15, 6.18, 35.68], [4.3, 8.19, 33.76], [2.15, 8.2, 33.77], [4.3, 6.16, 34.0], [2.15, 6.16, 31.84], [4.3, 4.27, 31.8], [4.29, 4.13, 48.95], [2.15, 2.1, 48.84], [4.3, 4.13, 46.91], [2.14, 4.13, 46.92], [4.29, 2.1, 46.9], [2.14, 2.1, 44.98], [4.3, 4.13, 44.85], [2.15, 2.1, 42.38], [4.3, 4.13, 42.25], [2.15, 2.1, 40.31], [4.3, 2.1, 40.31], [2.15, 4.13, 40.31], [4.3, 0.07, 38.38], [2.15, 2.1, 38.25], [4.3, 3.95, 35.82], [2.15, 2.04, 35.63], [4.3, 4.14, 33.8], [2.15, 4.13, 33.83], [4.3, 2.06, 33.56], [2.15, 2.3, 31.83], [4.3, 12.11, 31.33], [4.29, 0.07, 48.95], [2.15, 10.22, 48.84], [4.3, 0.07, 46.91], [2.14, 0.07, 46.92], [4.29, 10.22, 46.9], [2.14, 10.21, 44.98], [4.3, 0.07, 44.85], [2.15, 10.21, 42.38], [4.3, 0.07, 42.25], [2.15, 10.21, 40.31], [4.3, 10.21, 40.31], [2.15, 0.07, 40.31], [4.3, 8.19, 38.38], [2.15, 10.21, 38.25], [4.3, 0.06, 35.65], [2.15, 10.26, 35.6], [4.3, 0.05, 33.56], [2.15, 0.06, 33.5], [4.3, 10.23, 33.54], [2.15, 10.03, 31.64], [4.3, 8.05, 31.77]], "largest_force_eV_per_A": 0.054}, "notes_on_the_results": {"warnings": ["r²SCAN all but closes InAs's gap, so its edges are less sure."]}, "run_times": ["structure search with the learned potential PET-MAD and D3 (107 atoms): 110 s on 16 vCPUs (Intel Xeon).", "r²SCAN+rVV10 potentials and edges of a bulk crystal in our DFT code, 2 runs (2 to 7 atoms): 4 to 5 s each on 16 vCPUs (AMD EPYC).", "HSE06 band edges of a bulk crystal in our DFT code, 2 runs (2 to 7 atoms): 6 to 8 s each on 16 vCPUs (AMD EPYC, Intel Xeon).", "r²SCAN+rVV10 relaxation of a slab in our DFT code, 3 runs (44 to 107 atoms): 54 to 454 s each on 16 vCPUs (AMD EPYC, Intel Xeon).", "r²SCAN+rVV10 single point of a slab in our DFT code, 3 runs (44 to 107 atoms): 35 to 148 s each on 16 vCPUs (AMD EPYC, Intel Xeon)."]}